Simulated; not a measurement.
{"formula": "Ca3Cr2H12", "space_group": "P-3m1", "property": "effective masses", "method": {"name": "r²SCAN without spin–orbit coupling or phonons, as the bare bands' conductivity masses, averaged over each edge's carriers at 300 K", "program": "The DFT code and BoltzTraP2 26.3.1"}, "notes": ["A carrier's mass is the harmonic mean over directions.", "The distance to the next band is the least at one k-point, among the states within 0.1 eV of the edge.", "The masses are averaged over magnetic domains.", "The moments are held in their order, which a real crystal may have lost at 300 K. Another order, even of nearly the same energy, can halve or double a heavy mass.", "The remaining notes are on the crystal's structure and ground state.", "r²SCAN can choose the wrong magnetic order, or give one to a crystal that really has none."], "caution": "Some of these results are doubtful; see the notes after them.", "structure": {"cell": {"a": 4.93, "c": 8.344}, "sites": [["Ca", "1a", 0, 0, 0], ["Ca", "2d", "1/3", "2/3", 0.3666], ["Cr", "2d", "1/3", "2/3", 0.7523], ["H", "6i", 0.1787, 0.8213, 0.6236], ["H", "6i", 0.5015, 0.4985, 0.8605]], "relaxed_in": "r²SCAN", "starting_structure": "a guess, made by putting other elements into a known structure and scaling its cell"}, "values": {"electron_mass_mₑ": 5.1, "electron_masses_by_direction_mₑ": {"in the ab plane": 3.9, "along c": 13}, "electron_density_of_states_mass_mₑ": 6.9, "effective_density_of_conduction_states_at_300_K_per_cm3": 4.6e+20, "distance_to_the_next_conduction_band_of_its_spin_eV": 0.02, "hole_mass_mₑ": 17, "hole_masses_by_direction_mₑ": {"in the ab plane": 16, "along c": 22}, "hole_density_of_states_mass_mₑ": 17, "effective_density_of_valence_states_at_300_K_per_cm3": 1.7e+21, "distance_to_the_next_valence_band_of_its_spin_eV": 0.01}, "ground_state": {"method": "r²SCAN", "program": "dft", "energy_above_hull_meV_per_atom": 35, "magnetic_order": "antiferromagnetic"}, "notes_on_the_results": {"notes": ["The magnetic cell is twice as large as the crystal's primitive cell. That folds the bands, so the next band can be the same one, brought from another wavevector.", "The remaining notes are on the crystal's structure and ground state.", "Without a U, the gap in r²SCAN of a compound with moments on an open d shell can be several times too narrow."], "on_the_method": {"known_error": "We have no test on magnets or on bands as narrow as its electrons' and holes', whose masses depend strongly on the functional, and whose real carriers often hop as small polarons."}}, "run_times": {"this_property": ["r²SCAN single point with band energies, 6 runs (34 atoms, 144 k-points, spin-polarised): from 24 s (bands at 1 k-point) to 1.7 min (bands at 320 k-points) on 16 vCPUs, summing to 6.1 min.", "BoltzTraP2, band interpolation and Boltzmann transport (34 atoms, 22 bands, 469 irreducible k-points): 14 s on 4 vCPUs (Intel Xeon).", "Together these used 98 vCPU-minutes."]}}